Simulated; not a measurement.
{"material": "Pnma CaSc₂O₄(100) on C2/m AlNbO₄(001)", "family": "junctions of semiconductors and insulators", "design": {"substrate": "AlNbO4", "film": "CaSc2O4", "fit": 1}, "method": "One abrupt interface between two stoichiometric slabs in vacuum, at 0 K, with the film strained to the substrate. Indices are on the axes of each space group's standard setting. Each crystal was relaxed beforehand in r²SCAN+rVV10 in VASP. The learned potential PET-MAD ranked its faces and endings, and with D3 chose the arrangement, and but for magnetic metals and some other magnets set the film's thinning and inner displacements and each slab's far face, which DFT holds as they are. r²SCAN+rVV10 in our DFT code (PAW, 480 eV, dipole correction) relaxed up to 6 Å on each side of the interface, and the same atoms of each slab alone, for up to three pairs of endings. The values are those of the pair with the highest work of separation less the cost of its two cuts, which is the potential's less what the bare slabs gain in DFT. Band edges are those of the unstrained bulk crystals in HSE06, plus any spin–orbit shift from r²SCAN in VASP, lined up by the atoms' potentials in each slab's middle, and followed to the interface along any field there.", "check_against_measurements": {"summary": "The valence offsets were compared with published measurements on 103 pairs, whatever face was measured, and the conduction offsets on 40, many of them derived from measured gaps. They were 0.91 and 0.93 eV off (root mean square). Half of the valence offsets were within 0.38 eV, but 19 missed by over 1 eV, and the worst by 3.9 eV. Sorted afterwards, those with a face that is said to be made neutral by a partly filled plane, or with a warning of a field, did no better than predicting no change, and those with a gap of over 6 eV were about 1.2 eV off. The work and the dipole are unchecked. About a fifth of the library was added after this comparison: most of its magnets, ordered alloys and semimetals, every crystal of over 24 atoms, and those with Pr, Nd or a noble gas.", "properties": {"valence offset": {"bar": "missed, with a mean error in a change of 0.92 eV, against a bar of 0.35 and 1.76 for predicting no change", "least_change_taken_as_resolved": "0.95 eV"}, "conduction offset": {"bar": "missed, with a mean error in a change of 0.70 eV, against a bar of 0.35 and 1.42 for predicting no change", "least_change_taken_as_resolved": "0.95 eV"}}}, "known_limit": "Our DFT code often warns that a k-mesh, which is shifted off Γ, lacks the crystal's symmetry. For 107 bulk crystals with that warning, the HSE06 gaps were within 0.1 eV of VASP's. Its effect on the slabs is untested.", "warnings": ["Only those faces of CaSc₂O₄ that have small cells were tried, so it may have one of lower energy.", "Nothing tests how far the two crystals would react in time, or whether this interface could be grown. Other faces, endings or oxygen contents can give very different values."], "caution": "Some of these results are doubtful; see the notes after them.", "substrate": {"formula": "AlNbO4", "space_group": "C2/m", "lattice_lengths_A": [12.107, 3.755, 6.469], "face": "(001)", "cells_in_the_ending": 1, "outer_planes_before_relaxing": "AlO₂, NbO at 0.5 Å, O at 2.1 Å, O at 2.4 Å", "on_the_relaxed_bare_face": "each element's outermost atom lies at a depth of 0.0 Å for O, 0.4 Å for Al and 0.6 Å for Nb", "hse06_gap_eV": 5.12, "r2scan_rvv10_gap_without_spin_orbit_coupling_eV": 4.04, "spin_orbit_coupling_included": true, "bare_ionisation_energy_eV": 8.36, "bare_electron_affinity_eV": 3.25}, "film": {"formula": "CaSc2O4", "space_group": "Pnma", "lattice_lengths_A": [9.422, 3.139, 11.103], "face": "(100)", "cells_in_the_ending": 1, "outer_planes_before_relaxing": "Ca, O at 0.3 Å, O at 1.1 Å, Sc₂O at 1.6 Å (the cut goes through a plane of Ca₂, and leaves it partly filled, with Ca)", "on_the_relaxed_bare_face": "each element's outermost atom lies at a depth of 0.0 Å for Ca, 0.1 Å for O and 1.3 Å for Sc", "note": "The lattice lengths are the unstrained crystal's, and the bare levels the strained film's.", "hse06_gap_eV": 5.2, "r2scan_rvv10_gap_without_spin_orbit_coupling_eV": 3.99, "spin_orbit_coupling_included": false, "bare_ionisation_energy_eV": 5.38, "bare_electron_affinity_eV": 0.18}, "fit": "2 cells of CaSc₂O₄(100) on 3 of AlNbO₄(001), with [010] along [1-10], in 68.2 Å² and 220 atoms; the film is strained by +1.1% and −3.2% in the plane and +1.0% along its normal", "values": {"valence_offset_eV": 1.93, "conduction_offset_eV": 2.01, "work_of_separation_J_per_m2": 1.0, "shortest_distance_across_A": 1.85, "interface_dipole_eV": -1.05, "alignment": "staggered (type II), with the lower conduction edge in AlNbO₄ and the higher valence edge in CaSc₂O₄"}, "standard_errors": {}, "definitions": {"valence_offset_eV": "The film's valence edge less the substrate's.", "conduction_offset_eV": "The film's conduction edge less the substrate's.", "work_of_separation_J_per_m2": "The energy to part the interface into two relaxed slabs, with the film still strained.", "shortest_distance_across_A": "The shortest distance between an atom of the substrate and one of the film.", "interface_dipole_eV": "How far joining raises the film's levels against the substrate's, from where a common vacuum level puts them."}, "search": ["the learned potential PET-MAD, with D3's dispersion, relaxed 32 placings, and has a work of separation of 1.12 J/m² for this one", "AlNbO₄ ends, before relaxing and in one cell of its face, in AlO₂, NbO at 0.5 Å, O at 2.1 Å, O at 2.4 Å", "CaSc₂O₄ ends, before relaxing and in one cell of its face, in Ca, O at 0.3 Å, O at 1.1 Å, Sc₂O at 1.6 Å (the cut goes through a plane of Ca₂, and leaves it partly filled, with Ca)"], "other_endings": [], "bonding": "shortest distance across 1.85 Å (O–Al, the film's atom first); contacts within 1.17 times their covalent radii and 0.7 Å of both atoms' shortest: O–Al 1.5 per nm² at 1.85 Å, Ca–O 8.8 per nm² at 2.30–2.80 Å, O–Nb 1.5 per nm² at 2.35 Å, Ca–Al 1.5 per nm² at 2.93 Å", "structure": {"cell_A": [[1.877, 6.054, 0.0], [-9.387, 6.054, 0.0], [0.0, 0.0, 50.4]], "symbols": "O O Al O Nb O O Nb O Al O O O O Al O Nb O O Nb O Al O O O O Al O Nb O O Nb O Al O O O O Al O Nb O O Nb O Al O O O O Al O Nb O O Nb O Al O O O O Al O Nb O O Nb O Al O O O O Al O Nb O O Nb O Al O O O O Al O Nb O O Nb O Al O O O O Al O Nb O O Nb O Al O O Ca O O Sc O Sc O O Sc Sc O O O Ca Ca O O Sc O Sc O O Sc Sc O O O Ca Ca O O Sc O Sc O O Sc Sc O O O Ca Ca O O O Sc Sc O O Sc Sc O O O Ca Ca O O Sc O Sc O O Sc Sc O O O Ca Ca O O Sc O Sc O O Sc Sc O O O Ca Ca O O Sc O Sc O O Sc Sc O O O Ca Ca O O O Sc Sc O O Sc Sc O O O Ca", "substrate_atoms": 108, "positions_from_the_learned_potential_A": [[-3.76, 8.1, 6.73], [-5.63, 10.33, 6.87], [-5.63, 3.84, 7.11], [-5.63, 5.83, 6.99], [-3.76, 6.36, 7.38], [-5.63, 3.74, 8.9], [-3.76, 6.49, 9.17], [-5.64, 3.88, 10.69], [-5.63, 10.46, 10.88], [-3.75, 6.34, 11.02], [-5.63, 6.0, 11.24], [-3.76, 8.17, 11.27], [-5.63, 4.05, 12.97], [-3.75, 6.23, 13.0], [-5.63, 5.88, 13.21], [-5.63, 7.81, 13.38], [-3.75, 8.34, 13.59], [-5.63, 5.72, 15.04], [-3.75, 8.48, 15.37], [-5.63, 5.86, 16.82], [-3.75, 6.39, 17.03], [-3.75, 8.32, 17.2], [-5.63, 7.97, 17.41], [-5.63, 4.1, 17.44], [-5.64, 6.04, 19.17], [-3.75, 8.2, 19.18], [-5.62, 7.86, 19.4], [-5.61, 9.78, 19.58], [-5.62, 4.27, 19.73], [-5.51, 7.69, 21.32], [-5.56, 4.42, 21.54], [-5.56, 7.82, 23.09], [-3.68, 8.6, 23.52], [-5.99, 4.39, 23.25], [-5.74, 9.87, 23.51], [-5.57, 6.05, 23.73], [-7.51, 8.1, 6.73], [0.0, 4.27, 6.87], [-7.51, 9.89, 7.11], [-7.51, 11.88, 6.99], [-7.51, 6.36, 7.38], [-7.51, 9.79, 8.9], [-7.51, 6.49, 9.17], [-7.51, 9.94, 10.69], [-0.0, 4.41, 10.88], [-7.51, 6.34, 11.02], [-7.51, 12.05, 11.24], [-7.51, 8.17, 11.27], [-7.51, 10.1, 12.97], [-7.51, 6.23, 13.0], [-7.51, 11.93, 13.21], [-0.0, 1.76, 13.38], [-7.51, 8.34, 13.59], [-7.51, 11.77, 15.04], [-7.51, 8.48, 15.37], [-7.51, 11.92, 16.82], [-7.51, 6.39, 17.03], [-7.51, 8.32, 17.2], [-0.0, 1.92, 17.41], [-7.51, 10.15, 17.44], [-7.51, 12.07, 19.19], [-7.5, 8.2, 19.18], [-0.0, 1.78, 19.37], [-0.03, 3.75, 19.51], [-7.52, 10.28, 19.77], [-0.02, 1.68, 21.2], [-7.59, 10.14, 21.54], [0.08, 1.53, 22.98], [-7.48, 8.21, 23.36], [-7.61, 10.11, 23.49], [-0.25, 3.94, 23.44], [-7.49, 11.88, 23.26], [-1.88, 2.04, 6.73], [-3.75, 4.27, 6.87], [-1.88, 3.84, 7.11], [-1.88, 5.83, 6.99], [-0.0, 6.36, 7.38], [-1.88, 3.74, 8.9], [-0.0, 6.49, 9.17], [-1.88, 3.88, 10.69], [-3.76, 4.41, 10.88], [-0.0, 6.34, 11.02], [-1.88, 6.0, 11.24], [-1.88, 2.11, 11.27], [-1.88, 4.05, 12.97], [-0.0, 6.23, 13.0], [-1.88, 5.88, 13.21], [-1.88, 7.81, 13.38], [-1.88, 2.28, 13.59], [-1.88, 5.72, 15.04], [-1.88, 2.42, 15.37], [-1.88, 5.86, 16.82], [-0.0, 6.39, 17.03], [-1.88, 2.27, 17.2], [-1.88, 7.97, 17.41], [-1.88, 4.1, 17.44], [-1.87, 6.06, 19.11], [-1.89, 2.15, 19.15], [-1.87, 7.88, 19.36], [-3.77, 3.76, 19.46], [-1.88, 4.28, 19.64], [-1.82, 7.87, 21.25], [-2.05, 4.6, 21.41], [-1.79, 8.06, 23.03], [-1.77, 1.73, 23.51], [-1.86, 4.66, 23.11], [-3.24, 3.78, 23.8], [-2.0, 6.31, 23.75], [-4.59, 9.16, 43.67], [-3.5, 7.17, 43.52], [-6.54, 8.09, 42.94], [-8.32, 6.96, 42.2], [-2.19, 1.84, 42.28], [-2.19, 8.45, 42.34], [1.47, 5.75, 41.68], [-4.08, 9.0, 41.39], [-0.43, 6.26, 41.06], [-5.58, 7.8, 40.78], [-2.41, 6.86, 40.86], [-7.44, 6.7, 40.42], [-1.19, 1.56, 39.6], [-7.45, 11.65, 39.23], [-2.59, 8.58, 39.24], [-4.96, 7.61, 38.84], [-1.82, 6.7, 38.04], [-1.86, 1.76, 37.61], [-8.0, 6.86, 37.61], [-5.1, 9.31, 37.55], [0.66, 5.96, 37.06], [-3.32, 8.8, 36.65], [-6.95, 11.51, 36.17], [-2.68, 6.95, 36.1], [-5.93, 7.9, 36.1], [-2.72, 2.01, 35.68], [-8.97, 7.15, 34.87], [-0.01, 6.17, 34.51], [-4.7, 9.2, 34.45], [-3.34, 7.15, 34.09], [-6.47, 8.06, 33.28], [-8.32, 6.95, 32.86], [-2.17, 1.85, 32.86], [-2.26, 8.48, 32.79], [1.37, 5.77, 32.31], [-4.03, 8.99, 31.89], [-0.41, 6.28, 31.41], [-5.61, 7.81, 31.35], [-2.37, 6.86, 31.34], [-7.45, 6.7, 30.92], [-1.19, 1.55, 30.14], [-7.28, 11.61, 29.72], [-2.76, 8.62, 29.72], [-4.96, 7.62, 29.35], [-1.81, 6.69, 28.59], [-8.0, 6.89, 28.09], [-1.83, 1.73, 28.19], [-5.1, 9.32, 27.87], [0.65, 5.96, 27.56], [-3.23, 8.77, 27.27], [-6.86, 11.56, 26.62], [-2.66, 6.93, 26.77], [-5.93, 7.91, 26.62], [-2.78, 1.95, 26.22], [0.31, 1.24, 25.41], [0.04, 6.08, 25.16], [-5.53, 6.13, 43.67], [-4.44, 4.15, 43.52], [-7.48, 5.07, 42.94], [-7.38, 9.98, 42.2], [-1.25, 4.86, 42.28], [-3.13, 5.42, 42.34], [0.54, 2.72, 41.68], [-5.02, 5.98, 41.39], [-1.37, 3.23, 41.06], [-6.52, 4.78, 40.78], [-3.35, 3.83, 40.86], [-6.5, 9.73, 40.42], [-0.26, 4.59, 39.6], [-8.39, 8.63, 39.23], [-3.53, 5.55, 39.24], [-5.9, 4.58, 38.84], [-2.76, 3.67, 38.04], [-0.92, 4.78, 37.61], [-7.06, 9.88, 37.61], [-6.04, 6.28, 37.55], [-0.27, 2.94, 37.06], [-4.26, 5.77, 36.65], [-7.89, 8.48, 36.17], [-3.62, 3.92, 36.1], [-6.86, 4.88, 36.1], [-1.78, 5.03, 35.68], [-8.03, 10.17, 34.87], [-0.95, 3.15, 34.51], [-5.64, 6.18, 34.45], [-4.28, 4.12, 34.09], [-7.41, 5.03, 33.28], [-7.38, 9.98, 32.86], [-1.23, 4.88, 32.86], [-3.19, 5.45, 32.79], [0.43, 2.74, 32.31], [-4.97, 5.96, 31.89], [-1.34, 3.25, 31.41], [-6.55, 4.79, 31.35], [-3.31, 3.83, 31.34], [-6.52, 9.73, 30.92], [-0.24, 4.58, 30.15], [-8.23, 8.59, 29.72], [-3.69, 5.59, 29.72], [-5.9, 4.6, 29.35], [-2.76, 3.66, 28.56], [-7.07, 9.92, 28.09], [-0.89, 4.78, 28.19], [-6.03, 6.29, 27.88], [-0.28, 2.94, 27.63], [-4.16, 5.74, 27.28], [-7.8, 8.51, 26.63], [-3.63, 3.92, 26.75], [-6.86, 4.9, 26.65], [-1.78, 5.02, 26.25], [-7.9, 10.2, 25.34], [-1.01, 3.07, 25.43]], "relaxed_positions_A": [[-3.76, 8.1, 6.73], [-5.63, 10.33, 6.87], [-5.63, 3.84, 7.11], [-5.63, 5.83, 6.99], [-3.76, 6.36, 7.38], [-5.63, 3.74, 8.9], [-3.76, 6.49, 9.17], [-5.64, 3.88, 10.69], [-5.63, 10.46, 10.88], [-3.75, 6.34, 11.02], [-5.63, 6.0, 11.24], [-3.76, 8.17, 11.27], [-5.63, 4.05, 12.97], [-3.75, 6.23, 13.0], [-5.63, 5.88, 13.21], [-5.63, 7.81, 13.38], [-3.75, 8.34, 13.59], [-5.63, 5.72, 15.04], [-3.75, 8.48, 15.37], [-5.63, 5.86, 16.82], [-3.75, 6.39, 17.03], [-3.75, 8.32, 17.2], [-5.63, 7.97, 17.41], [-5.63, 4.1, 17.44], [-5.64, 6.04, 19.15], [-3.75, 8.2, 19.18], [-5.62, 7.86, 19.43], [-5.61, 9.78, 19.57], [-5.63, 4.26, 19.74], [-5.51, 7.69, 21.31], [-5.58, 4.41, 21.54], [-5.56, 7.83, 23.1], [-3.69, 8.59, 23.52], [-5.97, 4.38, 23.29], [-5.74, 9.87, 23.5], [-5.56, 6.05, 23.72], [-7.51, 8.1, 6.73], [0.0, 4.27, 6.87], [-7.51, 9.89, 7.11], [-7.51, 11.88, 6.99], [-7.51, 6.36, 7.38], [-7.51, 9.79, 8.9], [-7.51, 6.49, 9.17], [-7.51, 9.94, 10.69], [-0.0, 4.41, 10.88], [-7.51, 6.34, 11.02], [-7.51, 12.05, 11.24], [-7.51, 8.17, 11.27], [-7.51, 10.1, 12.97], [-7.51, 6.23, 13.0], [-7.51, 11.93, 13.21], [0.0, 1.76, 13.38], [-7.51, 8.34, 13.59], [-7.51, 11.77, 15.04], [-7.51, 8.48, 15.37], [-7.51, 11.92, 16.82], [-7.51, 6.39, 17.03], [-7.51, 8.32, 17.2], [0.0, 1.92, 17.41], [-7.51, 10.15, 17.44], [-7.51, 12.06, 19.17], [-7.5, 8.19, 19.18], [-0.0, 1.78, 19.41], [-0.03, 3.74, 19.5], [-7.52, 10.27, 19.77], [0.0, 1.69, 21.21], [-7.59, 10.16, 21.53], [0.07, 1.53, 23.02], [-7.47, 8.22, 23.34], [-7.61, 10.11, 23.51], [-0.26, 3.92, 23.44], [-7.52, 11.87, 23.24], [-1.88, 2.04, 6.73], [-3.75, 4.27, 6.87], [-1.88, 3.84, 7.11], [-1.88, 5.83, 6.99], [-0.0, 6.36, 7.38], [-1.88, 3.74, 8.9], [-0.0, 6.49, 9.17], [-1.88, 3.88, 10.69], [-3.76, 4.41, 10.88], [0.0, 6.34, 11.02], [-1.88, 6.0, 11.24], [-1.88, 2.11, 11.27], [-1.88, 4.05, 12.97], [0.0, 6.23, 13.0], [-1.88, 5.88, 13.21], [-1.88, 7.81, 13.38], [-1.88, 2.28, 13.59], [-1.88, 5.72, 15.04], [-1.88, 2.42, 15.37], [-1.88, 5.86, 16.82], [0.0, 6.39, 17.03], [-1.88, 2.27, 17.2], [-1.88, 7.97, 17.41], [-1.88, 4.1, 17.44], [-1.87, 6.06, 19.09], [-1.89, 2.15, 19.15], [-1.87, 7.87, 19.38], [-3.77, 3.75, 19.47], [-1.88, 4.27, 19.65], [-1.84, 7.85, 21.25], [-2.01, 4.6, 21.41], [-1.8, 8.04, 23.03], [-1.79, 1.74, 23.49], [-1.87, 4.65, 23.12], [-3.29, 3.79, 23.75], [-2.02, 6.3, 23.75], [-4.59, 9.16, 43.66], [-3.5, 7.18, 43.51], [-6.55, 8.1, 42.93], [-8.33, 6.96, 42.19], [-2.2, 1.84, 42.27], [-2.2, 8.45, 42.34], [1.47, 5.76, 41.67], [-4.09, 9.01, 41.39], [-0.44, 6.26, 41.05], [-5.58, 7.81, 40.78], [-2.41, 6.86, 40.86], [-7.44, 6.71, 40.42], [-1.2, 1.56, 39.59], [-7.46, 11.66, 39.23], [-2.59, 8.58, 39.23], [-4.96, 7.62, 38.84], [-1.83, 6.7, 38.04], [-1.86, 1.76, 37.61], [-8.0, 6.86, 37.61], [-5.1, 9.31, 37.55], [0.66, 5.97, 37.06], [-3.33, 8.8, 36.65], [-6.95, 11.51, 36.17], [-2.69, 6.95, 36.1], [-5.93, 7.91, 36.1], [-2.72, 2.01, 35.67], [-8.98, 7.15, 34.87], [-0.01, 6.18, 34.51], [-4.71, 9.21, 34.45], [-3.35, 7.15, 34.08], [-6.48, 8.06, 33.28], [-8.32, 6.95, 32.85], [-2.18, 1.85, 32.85], [-2.26, 8.48, 32.79], [1.36, 5.77, 32.31], [-4.04, 8.99, 31.89], [-0.41, 6.28, 31.41], [-5.62, 7.82, 31.34], [-2.37, 6.86, 31.34], [-7.46, 6.7, 30.92], [-1.19, 1.55, 30.12], [-7.29, 11.62, 29.74], [-2.76, 8.62, 29.73], [-4.97, 7.63, 29.33], [-1.81, 6.7, 28.57], [-8.01, 6.89, 28.07], [-1.84, 1.73, 28.19], [-5.1, 9.32, 27.88], [0.64, 5.97, 27.53], [-3.24, 8.76, 27.26], [-6.86, 11.56, 26.63], [-2.67, 6.93, 26.76], [-5.93, 7.92, 26.59], [-2.8, 1.96, 26.19], [0.3, 1.26, 25.35], [0.02, 6.09, 25.19], [-5.53, 6.13, 43.66], [-4.44, 4.15, 43.51], [-7.48, 5.07, 42.93], [-7.39, 9.99, 42.19], [-1.26, 4.87, 42.27], [-3.14, 5.43, 42.34], [0.53, 2.73, 41.67], [-5.03, 5.98, 41.39], [-1.37, 3.24, 41.05], [-6.52, 4.78, 40.78], [-3.35, 3.84, 40.86], [-6.51, 9.73, 40.42], [-0.26, 4.59, 39.59], [-8.4, 8.63, 39.23], [-3.53, 5.55, 39.23], [-5.9, 4.59, 38.84], [-2.77, 3.68, 38.04], [-0.92, 4.79, 37.61], [-7.07, 9.89, 37.61], [-6.04, 6.29, 37.55], [-0.28, 2.94, 37.06], [-4.27, 5.77, 36.65], [-7.89, 8.49, 36.17], [-3.63, 3.92, 36.1], [-6.87, 4.88, 36.1], [-1.78, 5.04, 35.67], [-8.04, 10.18, 34.87], [-0.95, 3.15, 34.51], [-5.65, 6.18, 34.45], [-4.28, 4.12, 34.08], [-7.42, 5.04, 33.28], [-7.38, 9.98, 32.85], [-1.24, 4.88, 32.85], [-3.2, 5.46, 32.79], [0.42, 2.75, 32.31], [-4.97, 5.97, 31.89], [-1.35, 3.26, 31.41], [-6.56, 4.79, 31.34], [-3.31, 3.83, 31.34], [-6.52, 9.73, 30.92], [-0.25, 4.58, 30.13], [-8.24, 8.59, 29.74], [-3.69, 5.59, 29.73], [-5.91, 4.6, 29.33], [-2.76, 3.66, 28.55], [-7.08, 9.92, 28.07], [-0.9, 4.78, 28.19], [-6.03, 6.29, 27.88], [-0.29, 2.94, 27.61], [-4.17, 5.74, 27.27], [-7.8, 8.51, 26.64], [-3.65, 3.92, 26.75], [-6.86, 4.9, 26.63], [-1.8, 5.02, 26.23], [-7.9, 10.21, 25.33], [-1.01, 3.08, 25.45]], "largest_force_eV_per_A": 0.046}, "notes_on_the_results": {"warnings": ["CaSc₂O₄'s bare levels, and so the dipole, are those of its partly filled plane, and may be far from a real surface's. So may the line-up, where the crystals hardly bond."]}, "run_times": ["structure search with the learned potential PET-MAD and D3 (220 atoms): 706 s on 16 vCPUs (AMD EPYC).", "r²SCAN+rVV10 potentials and edges of a bulk crystal in our DFT code, 2 runs (12 to 28 atoms): 6 to 17 s each on 16 vCPUs (AMD EPYC, Intel Xeon).", "HSE06 band edges of a bulk crystal in our DFT code (12 atoms): 10 s on 16 vCPUs (AMD EPYC).", "HSE06 band edges of a bulk crystal in our DFT code (28 atoms): 17 s on 60 vCPUs (AMD EPYC).", "r²SCAN+rVV10 relaxation of a slab in our DFT code, 3 runs (108 to 220 atoms): 109 to 1,880 s each on 16 vCPUs (Intel Xeon).", "r²SCAN+rVV10 single point of a slab in our DFT code, 3 runs (108 to 220 atoms): 58 to 406 s each on 16 vCPUs (Intel Xeon)."]}